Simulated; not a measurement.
{"formula": "Ga3Cm(BO3)4", "space_group": "R32", "property": "magnetic ground state among collinear orders", "method": {"name": "r²SCAN", "program": "dft", "known_error": "On compounds of Ce, Yb and the actinides in our tests, it told rightly whether a magnet has a net moment or is an antiferromagnet in 29 of 41, and gave moments to 30 of 43 that have no magnetic order."}, "notes": ["The moments are spins alone, and a site's is that within a sphere whose radius is about 0.4 of its atom's shortest bond.", "The values with spin–orbit coupling rest on a further run, with no atom moved and the spins started along c. All the others leave it out.", "Nearly all the compounds of Cm from which the hull is built are copies of like elements' compounds, so a missing competing phase is likelier than usual.", "The gap in r²SCAN is typically 20 to 30% too narrow, by our tests.", "With spin–orbit coupling a gap in r²SCAN is usually too narrow, so it needn't be nearer the real one than the gap without."], "caution": "Some of these results are doubtful; see the notes after them.", "structure": {"cell": {"a": 9.5, "c": 7.491}, "sites": [["Ga", "9d", 0.4479, 0, 0], ["Cm", "3a", 0, 0, 0], ["B", "3b", 0, 0, 0.5], ["B", "9e", 0.555, 0, 0.5], ["O", "9e", 0.1456, 0, 0.5], ["O", "9e", 0.4094, 0, 0.5], ["O", "18f", 0.028, 0.8126, 0.187]], "relaxed_in": "r²SCAN", "starting_structure": "a guess, made by putting other elements into another crystal's structure, with its cell estimated from like compounds, by learned potentials and a fit to DFT's volumes"}, "values": {"magnetic_order": "ferromagnetic", "kind_of_order_is_decided_in_this_method": false, "net_moment_μB_per_formula_unit": 7.0, "magnetisation_T": 0.42, "site_moments_μB": {"Cm": 6.46}, "with_spin_orbit": {"sizes_of_spin_moments_μB": {"Cm": 6.29}, "net_spin_moment_μB_per_formula_unit": 6.84}, "without_it_on_the_same_k_points": {"sizes_of_spin_moments_μB": {"Cm": 6.46}, "net_spin_moment_μB_per_formula_unit": 7.0}, "list_of_orders": [{"order": "spins opposed in 2/3 of the Cm–Cm pairs at 6.03 Å", "energy_meV_per_magnetic_atom": -0.1}, {"order": "spins opposed in all of the Cm–Cm pairs at 6.03 Å", "energy_meV_per_magnetic_atom": 0.0}, {"order": "spins opposed in half of the Cm–Cm pairs at 6.03 Å", "energy_meV_per_magnetic_atom": 0.0}, {"order": "parallel spins", "energy_meV_per_magnetic_atom": 0}]}, "ground_state": {"method": "r²SCAN", "program": "dft", "energy_above_hull_meV_per_atom": 6}, "notes_on_the_results": {"notes": ["By their coarse meshes of k-points, the list's energies can be several meV off.", "The lowest orders that were compared lie within 1 meV per magnetic atom of each other, so in this method the crystal would order only below about 10 K, if at all, unless other pairs of spins couple more strongly.", "The magnetic order is undecided, since the lowest states are too close to rank with confidence. One of them has opposed spins and no net moment, and the values are for another.", "This is the lowest state found from five collinear starts. The list's distances and energies, per Cm, are from rougher runs with fewer k-points, on the structure relaxed from parallel spins. With the full k-points, and relaxed only where that promised a gain, the best other state lies within 0.1 meV per Cm of it. The gap depends on the order: in r²SCAN and on the same k-points, another state, with opposed spins and no net moment, has a gap that is 0.09 eV wider. The list leaves out further states, from 0.0 up."]}}